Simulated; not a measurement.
{"series": "Thermal ALD on Ni₂Al₃(10-11) from Ni(iPr-amd)2", "what_changes": "the co-reactant", "about": "These values are gathered from the members' own records, and the series may have further members that aren't given here. A pair of members is compared in the methods that have both. The methods disagree on it if two put it in opposite orders, each by more than any stated margin, and it's otherwise too close to tell if one is within that margin. Signs are counted likewise. A percentage is null where the mean size is within the margin. Agreement between methods doesn't show that they're right.", "quantities": [{"quantity": "the width of the film's window of self-limited growth up to 400 °C, in K (25 for each temperature in it)", "methods_and_checks": ["Our own mean-field simulations of thermal ALD on one face of the film, every 25 °C from 50 to 650 °C, with rate constants from plane-wave DFT: rev-vdW-DF2's structures and vibrations, and each functional's single points. Doses are 10 Pa of the precursor for 2 s and 100 Pa of each co-reactant for 10 s. optB88-vdW is close kin to rev-vdW-DF2, and RPBE has no dispersion, which can give a molecule a false barrier to landing. The model has only the film's own surface and buries free carbon only where a quantity says so, so it can miss the decomposition that ends a real window. It assumes that by-products never return, so that an uphill cycle can run, that a dose of Si or B limits itself, and that just one layer of a compound film can react in a cycle, and mixes freely. It also assumes that H and a co-reactant's own species don't crowd the precursor's, though in DFT's layers they do. Many windows rest on that, so a note gives rev-vdW-DF2's value with shared crowding where it differs. Each cycle has its own list of steps, whose choice can change a carbon-bearing precursor's growth hundreds of times, and decide whether there is any. A full layer can jam, since a step's products need their whole size in it, which can give a false lack of growth. Growth can be very sensitive to those sizes: making one residue 7% smaller cut one cycle's a hundredfold, and giving fragments that differ only in H their own sizes, in place of one, moved some onsets by over 200 K, in several functionals alike. Growth counts as the film's where it's near its composition, the precursor doesn't go on depositing with its residues, and no one foreign solid stays favoured, with over one atom a nm² of its foreign elements on the face, through all the doses (in unlimited growth, the precursor's) of the last cycle, or of most of the last ones where they swing. One usually is after some dose, so a real film may be impure. Growth doesn't count as self-limited where a longer dose of the precursor, or of a co-reactant with Al or Zn, was found to raise the deposit steeply, to several layers. All four functionals put every checked deposition from a halide, a carbonyl or RuO4 too far uphill, by about half of its enthalpy's mean size, so a lack of growth, or etching, may be false even where they agree. This model missed our pass mark against published processes (70% of each outcome right, and temperatures within 50 K, better than guessing their median and 75% in order). So did an earlier version, whose cases guided its changes. It ran at its own doses, on flat faces, and is fitted to no case, but wasn't built blind to any. Growth counted, self-limited or not, at any temperature that the paper tried, unless one foreign solid stayed favoured. The figures are rev-vdW-DF2's. Its new cases are too few for a pass. Of 6 processes that grew the metal, it grew it in 3, but all of those are just old cases with one more dose. In 6 that grew an oxide or a nitride, it grew no metal, but nothing else either. For 7 precursors, its temperatures of decomposition were a mean 219 K from the published ones (42% of the absolute temperature; +162 K with its sign), or 120 K (23%; +40 K) if their carbon can become graphite, against 85 K for guessing their median. Many of the published ones are only upper bounds, and one is disputed. On the old cases, which are no test of the changes, it grew the metal in 19 of the 24 that did (RPBE in 4, and rev-vdW-DF2 in 2 if every adsorbate crowds every other), and wrongly in 3 of the 11 that didn't. It was off by 78 K (16%; +58 K) in 18 lowest reported temperatures of growth, against 47 K for guessing, and by 267 K (50%; +255 K) in 8 of decomposition, or 126 K (24%; +37 K) with graphite, against 86 K. Temperatures outside 50 to 650 °C count as those ends, and without graphite 9 of the 15 precursors didn't decompose below 650 °C. Most of the processes that grew the metal burn the ligands of Ru, Rh or Ir, and none confirms the model's growth from a chloride, or of a silicide or an aluminide. The model also missed our pass mark on published processes for Co, Cu, Ni, Pt, W and four nitrides, with no silicide or aluminide among them. They were listed beforehand, but the model was then changed after runs on closely related cycles, and a few weren't calculated. In rev-vdW-DF2 it grew the metal in 13 of 15 that did (7 if every adsorbate crowds every other, and 4 in RPBE), though two of those were only a Cu precursor's own decomposition. The count stayed at 13 until more of nitrogen's steps were added, which made it 14, but that came after these results had been seen, so the gain is no test. It grew the metal in just 2 of 12 more that had been set aside as poorer tests. It grew a conducting nitride in 2 of 10 that did, and only from 450 °C. Of 28 that gave an oxide, another nitride or nothing, it wrongly grew the conductor in 11 (4 with that crowding), and nothing in 14. With O₂ or O₃ as the only co-reactant, all 12 processes of Co, Cu, Ni and W really gave oxides, but it gave the metal in 7. It was off by a mean 122 K (23% of the absolute temperature; +89 K with its sign) in 11 lowest reported temperatures of growth, most of all on the nitrides, against 79 K for guessing their median. In 11 temperatures of decomposition, many only bounds and none on Cu or Ni, it was off by 264 K (51%; +264 K), or 135 K (26%; +84 K) with graphite, against 66 K. Those figures count as 650 °C the 2 that didn't grow below that, and the 7 that didn't decompose (1 with graphite)."], "members": [{"member": "Al(C2H5)3", "note": "As the precursor lands, a ligand already lets go of much of its hold on the metal, so its binding includes that, and its first barriers aren't those of the whole molecule. Whether a search finds such a form is partly chance, and can make similar precursors' binding differ by over 2 eV. The precursor's carbon has no sink in the model's main runs, so any that stays shuts the face, and limits the growth by assumption. A lack of deposition by the precursor alone, or a window's upper end, is therefore no sign that it's stable. In the other limit, if its carbon can also become graphite with no barrier, which may be too easy, the precursor alone still stops up to 650 °C in rev-vdW-DF2. Other residues, or fragments that don't reach bare C, can still shut the face, so that is no sign of stability either. At 175 and 250 to 300 °C in rev-vdW-DF2; 250 to 275 °C in optB88-vdW the cycles don't settle, but swing, and their mean is given. Such swings need the model's uniform layer, and may not be real. In rev-vdW-DF2 at 250 °C a dose converts or removes nearly all of the main solid in the one layer within reach, so with a deeper reach it might go on. Near or below the simulated amounts of N*, DFT's layers rebuild the face or react, so their saturation is unsure, and a real face may go on reacting.", "rev-vdW-DF2": 0.0, "r²SCAN+rVV10": 0.0, "optB88-vdW": 0.0, "RPBE": 0.0}, {"member": "Al(CH3)2Cl and then H2", "note": "As the precursor lands, a ligand already lets go of much of its hold on the metal, so its binding includes that, and its first barriers aren't those of the whole molecule. Whether a search finds such a form is partly chance, and can make similar precursors' binding differ by over 2 eV. The precursor's carbon has no sink in the model's main runs, so any that stays shuts the face, and limits the growth by assumption. A lack of deposition by the precursor alone, or a window's upper end, is therefore no sign that it's stable. In the other limit, if its carbon can also become graphite with no barrier, which may be too easy, the precursor alone still stops up to 650 °C in rev-vdW-DF2. Other residues, or fragments that don't reach bare C, can still shut the face, so that is no sign of stability either. In RPBE the equations couldn't be integrated at some temperatures up to 400 °C, which count as giving no growth. Near or below the simulated amounts of N*, DFT's layers rebuild the face or react, so their saturation is unsure, and a real face may go on reacting.", "rev-vdW-DF2": 0.0, "r²SCAN+rVV10": 0.0, "optB88-vdW": 0.0, "RPBE": 0.0}, {"member": "Al(CH3)3", "note": "As the precursor lands, a ligand already lets go of much of its hold on the metal, so its binding includes that, and its first barriers aren't those of the whole molecule. Whether a search finds such a form is partly chance, and can make similar precursors' binding differ by over 2 eV. The precursor's carbon has no sink in the model's main runs, so any that stays shuts the face, and limits the growth by assumption. A lack of deposition by the precursor alone, or a window's upper end, is therefore no sign that it's stable. In the other limit, if its carbon can also become graphite with no barrier, which may be too easy, the precursor alone still stops up to 650 °C in rev-vdW-DF2. Other residues, or fragments that don't reach bare C, can still shut the face, so that is no sign of stability either. Near or below the simulated amounts of C*, DFT's layers rebuild the face or react, so their saturation is unsure, and a real face may go on reacting.", "rev-vdW-DF2": 0.0, "r²SCAN+rVV10": 0.0, "optB88-vdW": 0.0, "RPBE": 0.0}, {"member": "Al(CH3)3 and then H2", "note": "As the precursor lands, a ligand already lets go of much of its hold on the metal, so its binding includes that, and its first barriers aren't those of the whole molecule. Whether a search finds such a form is partly chance, and can make similar precursors' binding differ by over 2 eV. The precursor's carbon has no sink in the model's main runs, so any that stays shuts the face, and limits the growth by assumption. A lack of deposition by the precursor alone, or a window's upper end, is therefore no sign that it's stable. In the other limit, if its carbon can also become graphite with no barrier, which may be too easy, the precursor alone still stops up to 650 °C in rev-vdW-DF2. Other residues, or fragments that don't reach bare C, can still shut the face, so that is no sign of stability either. Near or below the simulated amounts of N*, DFT's layers rebuild the face or react, so their saturation is unsure, and a real face may go on reacting.", "rev-vdW-DF2": 0.0, "r²SCAN+rVV10": 0.0, "optB88-vdW": 0.0, "RPBE": 0.0}, {"member": "Al(CH3CH(CH2)CH3)3", "note": "As the precursor lands, a ligand already lets go of much of its hold on the metal, so its binding includes that, and its first barriers aren't those of the whole molecule. Whether a search finds such a form is partly chance, and can make similar precursors' binding differ by over 2 eV. The precursor's carbon has no sink in the model's main runs, so any that stays shuts the face, and limits the growth by assumption. A lack of deposition by the precursor alone, or a window's upper end, is therefore no sign that it's stable. In the other limit, if its carbon can also become graphite with no barrier, which may be too easy, the precursor alone still stops up to 650 °C in rev-vdW-DF2. Other residues, or fragments that don't reach bare C, can still shut the face, so that is no sign of stability either. At 175 °C in optB88-vdW the cycles don't settle, but swing, and their mean is given. Such swings need the model's uniform layer, and may not be real. Near or below the simulated amounts of N*, DFT's layers rebuild the face or react, so their saturation is unsure, and a real face may go on reacting.", "rev-vdW-DF2": 0.0, "r²SCAN+rVV10": 0.0, "optB88-vdW": 0.0, "RPBE": 0.0}, {"member": "Al(N(CH3)2)3 and then H2", "note": "At 575 to 625 °C in rev-vdW-DF2; 575 to 625 °C in optB88-vdW the deposit rises in step with the precursor's dose, though the precursor alone deposits almost nothing. That run has only the shared steps, and may crowd the precursor's own O, N or Si differently, so either result may be false. As the precursor lands, a ligand already lets go of much of its hold on the metal, so its binding includes that, and its first barriers aren't those of the whole molecule. Whether a search finds such a form is partly chance, and can make similar precursors' binding differ by over 2 eV. The precursor's carbon has no sink in the model's main runs, so any that stays shuts the face, and limits the growth by assumption. A lack of deposition by the precursor alone, or a window's upper end, is therefore no sign that it's stable. In the other limit, if its carbon can also become graphite with no barrier, which may be too easy, the precursor alone still stops up to 650 °C in rev-vdW-DF2. Other residues, or fragments that don't reach bare C, can still shut the face, so that is no sign of stability either. At 325 °C in RPBE, where no growth is given, Ni starts to deposit within 200 more cycles, though perhaps not as the pure film. A functional was run so long at one temperature at most, so growth may start late at others too. Near or below the simulated amounts of N*, DFT's layers rebuild the face or react, so their saturation is unsure, and a real face may go on reacting.", "rev-vdW-DF2": 0.0, "r²SCAN+rVV10": 0.0, "optB88-vdW": 0.0, "RPBE": 0.0}, {"member": "AlCl3 and then H2", "note": "As the precursor lands, a ligand already lets go of much of its hold on the metal, so its binding includes that, and its first barriers aren't those of the whole molecule. Whether a search finds such a form is partly chance, and can make similar precursors' binding differ by over 2 eV. The precursor's carbon has no sink in the model's main runs, so any that stays shuts the face, and limits the growth by assumption. A lack of deposition by the precursor alone, or a window's upper end, is therefore no sign that it's stable. In the other limit, if its carbon can also become graphite with no barrier, which may be too easy, the precursor alone still stops up to 650 °C in rev-vdW-DF2. Other residues, or fragments that don't reach bare C, can still shut the face, so that is no sign of stability either. Near or below the simulated amounts of N*, DFT's layers rebuild the face or react, so their saturation is unsure, and a real face may go on reacting.", "rev-vdW-DF2": 0.0, "r²SCAN+rVV10": 0.0, "optB88-vdW": 0.0, "RPBE": 0.0}, {"member": "AlH(CH3)2", "note": "As the precursor lands, a ligand already lets go of much of its hold on the metal, so its binding includes that, and its first barriers aren't those of the whole molecule. Whether a search finds such a form is partly chance, and can make similar precursors' binding differ by over 2 eV. The precursor's carbon has no sink in the model's main runs, so any that stays shuts the face, and limits the growth by assumption. A lack of deposition by the precursor alone, or a window's upper end, is therefore no sign that it's stable. In the other limit, if its carbon can also become graphite with no barrier, which may be too easy, the precursor alone still stops up to 650 °C in rev-vdW-DF2. Other residues, or fragments that don't reach bare C, can still shut the face, so that is no sign of stability either. In RPBE the equations couldn't be integrated at some temperatures up to 400 °C, which count as giving no growth.", "rev-vdW-DF2": 0.0, "r²SCAN+rVV10": 0.0, "optB88-vdW": 0.0, "RPBE": 0.0}, {"member": "AlH3(N(CH3)3)", "note": "As the precursor lands, a ligand already lets go of much of its hold on the metal, so its binding includes that, and its first barriers aren't those of the whole molecule. Whether a search finds such a form is partly chance, and can make similar precursors' binding differ by over 2 eV. The precursor's carbon has no sink in the model's main runs, so any that stays shuts the face, and limits the growth by assumption. A lack of deposition by the precursor alone, or a window's upper end, is therefore no sign that it's stable. In the other limit, if its carbon can also become graphite with no barrier, which may be too easy, the precursor alone still stops up to 650 °C in rev-vdW-DF2. Other residues, or fragments that don't reach bare C, can still shut the face, so that is no sign of stability either. Near or below the simulated amounts of N*, DFT's layers rebuild the face or react, so their saturation is unsure, and a real face may go on reacting.", "rev-vdW-DF2": 0.0, "r²SCAN+rVV10": 0.0, "optB88-vdW": 0.0, "RPBE": 0.0}, {"member": "AlI3 and then H2", "note": "As the precursor lands, a ligand already lets go of much of its hold on the metal, so its binding includes that, and its first barriers aren't those of the whole molecule. Whether a search finds such a form is partly chance, and can make similar precursors' binding differ by over 2 eV. The precursor's carbon has no sink in the model's main runs, so any that stays shuts the face, and limits the growth by assumption. A lack of deposition by the precursor alone, or a window's upper end, is therefore no sign that it's stable. In the other limit, if its carbon can also become graphite with no barrier, which may be too easy, the precursor alone still stops up to 650 °C in rev-vdW-DF2. Other residues, or fragments that don't reach bare C, can still shut the face, so that is no sign of stability either. Near or below the simulated amounts of N*, DFT's layers rebuild the face or react, so their saturation is unsure, and a real face may go on reacting.", "rev-vdW-DF2": 0.0, "r²SCAN+rVV10": 0.0, "optB88-vdW": 0.0, "RPBE": 0.0}], "agreement": {"margin": 25.0, "all methods but RPBE": {"on_each_member's_sign": {"agree": 0, "disagree": 0, "too_close_to_tell": 10}, "on_each_pair's_order": {"agree": 0, "disagree": 0, "too_close_to_tell": 45}}, "all methods": {"on_each_member's_sign": {"agree": 0, "disagree": 0, "too_close_to_tell": 10}, "on_each_pair's_order": {"agree": 0, "disagree": 0, "too_close_to_tell": 45}}, "r²SCAN+rVV10 against rev-vdW-DF2": {"on_each_member's_sign": {"agree": 0, "disagree": 0, "too_close_to_tell": 10}, "on_each_pair's_order": {"agree": 0, "disagree": 0, "too_close_to_tell": 45}, "mean_difference": 0.0, "mean_absolute_difference_as_percent_of_the_mean_size": null, "mean_absolute_difference_in_changes_between_members_as_percent_of_their_mean_size": null}, "optB88-vdW against rev-vdW-DF2": {"on_each_member's_sign": {"agree": 0, "disagree": 0, "too_close_to_tell": 10}, "on_each_pair's_order": {"agree": 0, "disagree": 0, "too_close_to_tell": 45}, "mean_difference": 0.0, "mean_absolute_difference_as_percent_of_the_mean_size": null, "mean_absolute_difference_in_changes_between_members_as_percent_of_their_mean_size": null}, "RPBE against rev-vdW-DF2": {"on_each_member's_sign": {"agree": 0, "disagree": 0, "too_close_to_tell": 10}, "on_each_pair's_order": {"agree": 0, "disagree": 0, "too_close_to_tell": 45}, "mean_difference": 0.0, "mean_absolute_difference_as_percent_of_the_mean_size": null, "mean_absolute_difference_in_changes_between_members_as_percent_of_their_mean_size": null}}}]}